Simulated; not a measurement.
{"material": "P-62m Pd₂Si(11-21) on R-3c Ga₂O₃(01-12)", "family": "metals on semiconductors and insulators", "design": {"substrate": "Ga2O3 R-3c", "film": "Pd2Si", "fit": 1}, "method": "One abrupt interface between two stoichiometric slabs in vacuum, at 0 K, with the film strained to the substrate. Each crystal was relaxed beforehand in r²SCAN+rVV10 in VASP. The learned potential PET-MAD ranked its faces and endings, and with D3 chose the arrangement, and but for a ferromagnet set the film's thinning and inner displacements and each slab's far face, which DFT holds as they are. r²SCAN+rVV10 in our DFT code (PAW, 480 eV, dipole correction) relaxed up to 6 Å on each side of the interface, and the same atoms of each slab alone, for up to three pairs of endings. The values are those of the pair with the highest work of separation less what its two cuts cost in the potential. Band edges are those of the unstrained bulk crystals in HSE06, plus any spin–orbit shift from r²SCAN in VASP, lined up by the atoms' potentials in each slab's middle, and followed to the interface along any field there.", "check_against_measurements": {"summary": "The barriers were compared with published measurements on 249 pairs, whatever face was measured and with a pair's two barriers related by its measured gap, and were 0.45 eV off for electrons and 0.53 for holes (root mean square), with the largest misses on wide gaps. Their differences between two substrates under one metal beat predicting none, though for electrons only narrowly without the gaps of over 5 eV, but those between two metals on one substrate didn't: they were 0.44 eV off against 0.38, though 70% of those measured at 0.2 eV or more had the right sign. The works were compared with those of 62 pairs, mostly from liquid drops on ceramics or glass and then raised by 28% (the median by which the solid metals' calculated surface energies exceed their liquids' measured surface tensions), and were 0.76 J/m² too high on average, most of all on nitrides, SiC and diamond, and their differences were worse than predicting none (1.04 against 0.54 J/m²). The dipole is unchecked. Where two metals' barriers were calculated to differ by 0.65 eV or more, the measured difference was typically a third of that, so a ranking of metals is the calculation's, and may not hold in real contacts. The 25 electron barriers that were calculated at 0.6 eV or less, with 1.5 eV or more for holes, were 0.5 eV too low on average. About a fifth of the library was added after this comparison: most of its magnets, ordered alloys and semimetals, every crystal of over 24 atoms, and those with Pr, Nd or a noble gas. Eleven electron barriers with those metals, seven of them Cr's, were then 0.77 eV off, or 0.43 without Cr on BN, which was 2.2 eV too low. Three more were stopped unfinished.", "properties": {"electron barrier": {"bar": "missed, with an error in a change of substrate of 0.63 eV, against a bar of 0.40 and 1.31 for predicting no change", "least_change_taken_as_resolved": "0.65 eV"}, "hole barrier": {"bar": "missed, with an error in a change of substrate of 0.80 eV, against a bar of 0.40 and 1.71 for predicting no change", "least_change_taken_as_resolved": "0.8 eV"}}, "failed": {"a barrier's change between two metals on one substrate": "an error of 0.44 eV, against a bar of 0.40 and 0.38 for predicting no change", "work of separation": "an error in a change of 1.04 J/m², against a bar of 0.45 and 0.54 for predicting no change"}}, "known_limit": "Against measurements of liquid metals on crystals with a gap, this method's works of separation did worse than predicting no change. They are those of ideal, clean faces, and can be many times the measured ones, above all on diamond, SiC and nitrides. Our DFT code often warns that a k-mesh, which is shifted off Γ, lacks the crystal's symmetry. For 107 bulk crystals with that warning, the HSE06 gaps were within 0.1 eV of VASP's. Its effect on the slabs is untested.", "warnings": ["Nothing tests whether the two crystals would react, or whether this interface could be grown. Other faces, endings or oxygen contents can give very different values."], "substrate": {"formula": "Ga2O3", "space_group": "R-3c", "lattice_lengths_A": [4.985, 4.985, 13.421], "face": "(01-12)", "cells_in_the_ending": 1, "outer_planes_before_relaxing": "O₂, Ga₂ at 0.3 Å, O₂ at 1.1 Å, Ga₂ at 1.9 Å", "hse06_gap_eV": 4.63, "spin_orbit_coupling_included": true, "bare_ionisation_energy_eV": 8.15, "bare_electron_affinity_eV": 3.51}, "film": {"formula": "Pd2Si", "space_group": "P-62m", "lattice_lengths_A": [6.466, 6.466, 3.492], "face": "(11-21)", "cells_in_the_ending": 1, "outer_planes_before_relaxing": "Pd₂Si₂, Pd₃ at 0.6 Å, PdSi at 1.2 Å, Pd₂Si₂ at 2.5 Å", "bare_work_function_eV": 5.06}, "fit": "1 cell of Pd₂Si(11-21) on 2 of Ga₂O₃(01-12), with [2-1-1-3] along [20-2-1], in 53.0 Å² and 145 atoms; the film is strained by +4.8% and −5.0% in the plane and +0.7% along its normal", "values": {"electron_barrier_eV": 1.05, "hole_barrier_eV": 3.59, "work_of_separation_J_per_m2": 1.71, "shortest_distance_across_A": 1.68, "interface_dipole_eV": 0.49}, "standard_errors": {}, "definitions": {"electron_barrier_eV": "The substrate's conduction edge less the Fermi level.", "hole_barrier_eV": "The Fermi level less the substrate's valence edge.", "work_of_separation_J_per_m2": "The energy to part the interface into two relaxed slabs, with the film still strained.", "shortest_distance_across_A": "The shortest distance between an atom of the substrate and one of the film.", "interface_dipole_eV": "How far joining raises the film's levels against the substrate's, from where a common vacuum level puts them."}, "search": ["the learned potential PET-MAD, with D3's dispersion, relaxed 32 placings, and has a work of separation of 1.91 J/m² for this one", "Ga₂O₃ ends, before relaxing and in one cell of its face, in O₂, Ga₂ at 0.3 Å, O₂ at 1.1 Å, Ga₂ at 1.9 Å", "Pd₂Si ends, before relaxing and in one cell of its face, in Pd₂Si₂, Pd₃ at 0.6 Å, PdSi at 1.2 Å, Pd₂Si₂ at 2.5 Å"], "other_endings": [], "bonding": "shortest distance across 1.68 Å (Si–O, the film's atom first); contacts within 1.17 times their covalent radii and 0.7 Å of both atoms' shortest: Si–O 3.8 per nm² at 1.68–1.71 Å, Pd–O 1.9 per nm² at 2.39 Å, Pd–Ga 5.7 per nm² at 2.50–2.58 Å", "structure": {"cell_A": [[4.985, 5.32, 0.0], [-4.985, 5.32, 0.0], [0.0, 0.0, 43.2]], "symbols": "O O Ga Ga O O Ga Ga O O O O Ga Ga O O Ga Ga O O O O Ga Ga O O Ga Ga O O O O Ga Ga O O Ga Ga O O O O Ga Ga O O Ga Ga O O O O Ga Ga O O Ga Ga O O O O Ga Ga O O Ga Ga O O O O Ga Ga O O Ga Ga O O O O Ga Ga O O Ga Ga O O O O Ga Ga O O Ga Ga O O Si Pd Pd Pd Pd Pd Pd Si Si Si Pd Pd Pd Pd Pd Pd Si Si Si Pd Pd Pd Pd Pd Pd Si Si Si Pd Pd Pd Pd Pd Pd Si Si Si Pd Pd Pd Pd Pd Pd Si Si", "substrate_atoms": 100, "positions_from_the_learned_potential_A": [[0.73, 3.52, 7.03], [-3.22, 6.18, 7.03], [2.32, 2.64, 7.45], [-4.81, 5.3, 7.45], [-0.96, 6.75, 8.02], [3.45, 4.09, 8.02], [-0.04, 8.25, 8.83], [-2.45, 5.59, 8.83], [1.71, 2.19, 9.26], [0.78, 4.85, 9.26], [-1.72, 5.75, 10.61], [-0.77, 8.41, 10.61], [0.0, 10.3, 10.98], [-2.49, 7.65, 10.99], [1.51, 3.79, 11.74], [0.98, 1.13, 11.74], [2.49, 5.26, 12.51], [-0.0, 7.92, 12.51], [-0.76, 9.82, 12.84], [-1.74, 7.16, 12.84], [0.76, 2.76, 14.27], [-3.25, 5.42, 14.27], [-2.49, 7.32, 14.61], [-0.0, 9.98, 14.61], [-0.98, 6.13, 15.37], [-1.51, 8.79, 15.37], [-0.0, 7.6, 16.14], [2.49, 4.94, 16.14], [-3.25, 6.84, 16.48], [0.76, 4.18, 16.48], [3.25, 5.1, 17.9], [-0.76, 7.76, 17.9], [-0.0, 9.65, 18.24], [-2.49, 6.99, 18.24], [1.52, 3.13, 19.04], [-4.01, 5.81, 19.01], [2.5, 4.61, 19.76], [-0.02, 7.26, 19.75], [-0.75, 9.17, 20.13], [-1.73, 6.5, 20.14], [0.71, 2.13, 21.59], [1.69, 4.75, 21.55], [-2.55, 6.61, 21.88], [0.1, 9.31, 21.83], [-0.92, 5.39, 22.8], [-1.52, 8.07, 22.63], [-0.06, 7.0, 23.4], [2.56, 4.31, 23.21], [-3.25, 6.1, 23.67], [1.07, 3.45, 23.95], [0.73, 8.84, 7.03], [1.76, 6.18, 7.03], [2.32, 7.96, 7.45], [0.18, 5.3, 7.45], [-0.96, 1.43, 8.02], [-1.53, 4.09, 8.02], [-0.04, 2.93, 8.83], [2.54, 5.59, 8.83], [1.71, 7.51, 9.26], [-4.2, 4.85, 9.26], [3.26, 5.75, 10.61], [-0.77, 3.09, 10.61], [0.0, 4.99, 10.98], [2.49, 7.65, 10.99], [-3.47, 3.79, 11.74], [0.98, 6.45, 11.74], [-2.49, 5.26, 12.51], [-0.0, 2.6, 12.51], [-0.76, 4.5, 12.84], [3.25, 7.16, 12.84], [0.76, 8.08, 14.27], [1.74, 5.42, 14.27], [2.49, 7.32, 14.61], [-0.0, 4.66, 14.61], [4.01, 6.13, 15.37], [-1.51, 3.47, 15.37], [-0.0, 2.28, 16.14], [-2.49, 4.94, 16.14], [1.74, 6.84, 16.48], [0.76, 9.5, 16.48], [-1.74, 5.1, 17.9], [-0.76, 2.44, 17.9], [-0.0, 4.33, 18.24], [2.49, 6.99, 18.24], [1.51, 8.45, 19.01], [0.98, 5.79, 19.02], [-2.49, 4.62, 19.72], [0.01, 1.96, 19.76], [-0.77, 3.84, 20.1], [3.26, 6.51, 20.12], [0.76, 7.37, 21.51], [-3.19, 4.75, 21.49], [2.51, 6.77, 21.83], [-0.06, 4.0, 21.83], [3.98, 5.44, 22.61], [-1.46, 2.83, 22.73], [-0.02, 1.53, 23.48], [-2.51, 4.31, 23.59], [1.75, 6.19, 23.76], [0.73, 8.81, 23.62], [4.16, 4.87, 36.11], [1.75, 4.87, 36.17], [-1.13, 4.87, 35.66], [-3.84, 6.27, 35.75], [1.14, 8.8, 35.75], [-1.64, 8.1, 35.17], [3.34, 6.97, 35.18], [0.54, 6.62, 35.17], [0.54, 3.12, 35.17], [-2.85, 4.87, 33.98], [-0.36, 10.19, 33.72], [1.66, 4.88, 33.35], [-0.89, 6.29, 33.24], [-0.88, 3.46, 33.24], [1.34, 7.99, 33.05], [1.34, 1.75, 33.05], [3.41, 6.61, 32.64], [-1.58, 8.46, 32.64], [-0.17, 4.88, 31.44], [-2.75, 4.87, 31.46], [4.34, 4.87, 30.96], [1.78, 6.28, 30.89], [1.78, 3.47, 30.89], [-1.05, 2.78, 30.52], [-1.05, 7.0, 30.53], [1.1, 1.29, 30.33], [1.13, 8.45, 30.3], [2.59, 4.87, 29.04], [0.08, 4.92, 28.98], [-2.85, 4.89, 28.57], [-0.45, 0.92, 28.55], [-0.42, 8.79, 28.5], [1.76, 2.65, 28.23], [1.84, 7.09, 28.2], [-1.16, 6.64, 27.79], [-1.06, 3.16, 27.89], [0.45, 10.14, 26.64], [2.8, 4.67, 26.54], [-0.15, 5.05, 26.17], [-2.71, 6.38, 25.94], [-2.55, 3.53, 26.04], [-0.19, 7.83, 25.87], [-0.57, 1.57, 25.91], [1.93, 6.56, 25.42], [1.19, 3.16, 25.6]], "relaxed_positions_A": [[0.73, 3.52, 7.03], [-3.22, 6.18, 7.03], [2.32, 2.64, 7.45], [-4.81, 5.3, 7.45], [-0.96, 6.75, 8.02], [3.45, 4.09, 8.02], [-0.04, 8.25, 8.83], [-2.45, 5.59, 8.83], [1.71, 2.19, 9.26], [0.78, 4.85, 9.26], [-1.72, 5.75, 10.61], [-0.77, 8.41, 10.61], [0.0, 10.3, 10.98], [-2.49, 7.65, 10.99], [1.51, 3.79, 11.74], [0.98, 1.13, 11.74], [2.49, 5.26, 12.51], [0.0, 7.92, 12.51], [-0.76, 9.82, 12.84], [-1.74, 7.16, 12.84], [0.76, 2.76, 14.27], [-3.25, 5.42, 14.27], [-2.49, 7.32, 14.61], [0.0, 9.98, 14.61], [-0.98, 6.13, 15.37], [-1.51, 8.79, 15.37], [0.0, 7.6, 16.14], [2.49, 4.94, 16.14], [-3.25, 6.84, 16.48], [0.76, 4.18, 16.48], [3.25, 5.1, 17.9], [-0.76, 7.76, 17.9], [0.0, 9.65, 18.24], [-2.49, 6.99, 18.24], [1.51, 3.14, 19.02], [-4.01, 5.82, 18.98], [2.49, 4.61, 19.78], [-0.01, 7.26, 19.76], [-0.75, 9.18, 20.11], [-1.73, 6.51, 20.12], [0.72, 2.13, 21.59], [1.66, 4.75, 21.53], [-2.54, 6.57, 21.9], [0.12, 9.3, 21.84], [-0.93, 5.41, 22.79], [-1.53, 8.07, 22.6], [-0.09, 7.02, 23.46], [2.55, 4.3, 23.16], [-3.25, 6.09, 23.68], [1.1, 3.48, 23.99], [0.73, 8.84, 7.03], [1.76, 6.18, 7.03], [2.32, 7.96, 7.45], [0.18, 5.3, 7.45], [-0.96, 1.43, 8.02], [-1.53, 4.09, 8.02], [-0.04, 2.93, 8.83], [2.54, 5.59, 8.83], [1.71, 7.51, 9.26], [-4.2, 4.85, 9.26], [3.26, 5.75, 10.61], [-0.77, 3.09, 10.61], [0.0, 4.99, 10.98], [2.49, 7.65, 10.99], [-3.47, 3.79, 11.74], [0.98, 6.45, 11.74], [-2.49, 5.26, 12.51], [0.0, 2.6, 12.51], [-0.76, 4.5, 12.84], [3.25, 7.16, 12.84], [0.76, 8.08, 14.27], [1.74, 5.42, 14.27], [2.49, 7.32, 14.61], [0.0, 4.66, 14.61], [4.01, 6.13, 15.37], [-1.51, 3.47, 15.37], [0.0, 2.28, 16.14], [-2.49, 4.94, 16.14], [1.74, 6.84, 16.48], [0.76, 9.5, 16.48], [-1.74, 5.1, 17.9], [-0.76, 2.44, 17.9], [0.0, 4.33, 18.24], [2.49, 6.99, 18.24], [1.51, 8.46, 18.98], [0.99, 5.79, 19.0], [-2.5, 4.62, 19.72], [0.02, 1.95, 19.78], [-0.77, 3.84, 20.09], [3.25, 6.51, 20.12], [0.77, 7.38, 21.48], [-3.21, 4.77, 21.44], [2.51, 6.79, 21.85], [-0.09, 4.0, 21.84], [3.97, 5.44, 22.6], [-1.45, 2.84, 22.74], [-0.01, 1.52, 23.49], [-2.51, 4.28, 23.74], [1.77, 6.2, 23.75], [0.74, 8.81, 23.58], [4.2, 4.87, 36.19], [1.79, 4.87, 36.25], [-1.09, 4.87, 35.74], [-3.8, 6.27, 35.83], [1.19, 8.8, 35.83], [-1.6, 8.1, 35.25], [3.39, 6.97, 35.25], [0.58, 6.63, 35.24], [0.58, 3.12, 35.25], [-2.81, 4.87, 34.06], [-0.32, 10.19, 33.79], [1.7, 4.88, 33.43], [-0.85, 6.29, 33.32], [-0.84, 3.46, 33.32], [1.38, 7.99, 33.13], [1.38, 1.75, 33.12], [3.46, 6.61, 32.72], [-1.54, 8.46, 32.72], [-0.13, 4.88, 31.52], [-2.71, 4.87, 31.54], [4.38, 4.87, 31.03], [1.82, 6.28, 30.97], [1.82, 3.47, 30.97], [-0.97, 2.74, 30.62], [-0.98, 7.03, 30.59], [1.17, 1.28, 30.38], [1.2, 8.46, 30.32], [2.64, 4.87, 29.13], [0.14, 4.91, 29.04], [-2.8, 4.9, 28.63], [-0.39, 0.94, 28.59], [-0.38, 8.81, 28.53], [1.87, 2.62, 28.31], [1.93, 7.15, 28.32], [-1.1, 6.63, 27.84], [-1.0, 3.18, 27.9], [0.37, 10.17, 26.63], [2.75, 4.75, 26.64], [-0.19, 5.01, 26.23], [-2.74, 6.41, 26.0], [-2.61, 3.55, 26.14], [-0.2, 7.8, 25.92], [-0.61, 1.61, 25.93], [1.89, 6.58, 25.42], [1.23, 3.19, 25.64]], "largest_force_eV_per_A": 0.031}, "run_times": ["structure search with the learned potential PET-MAD and D3 (145 atoms): 301 s on 16 vCPUs (AMD EPYC).", "r²SCAN+rVV10 potentials and edges of a bulk crystal in our DFT code (10 atoms): 5 s on 16 vCPUs (AMD EPYC).", "HSE06 band edges of a bulk crystal in our DFT code (10 atoms): 7 s on 16 vCPUs (AMD EPYC).", "r²SCAN+rVV10 relaxation of a slab in our DFT code, 3 runs (45 to 145 atoms): 37 to 818 s each on 16 vCPUs (AMD EPYC, Intel Xeon).", "r²SCAN+rVV10 single point of a slab in our DFT code (145 atoms): 262 s on 60 vCPUs (AMD EPYC).", "r²SCAN+rVV10 single point of a slab in our DFT code, 2 runs (45 to 100 atoms): 86 to 119 s each on 16 vCPUs (AMD EPYC, Intel Xeon)."]}